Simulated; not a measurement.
{"material": "Fd-3m HfW₂(100) on Pnma Cd₂GeAs₄(001)", "family": "metals on semiconductors and insulators", "design": {"substrate": "Cd2GeAs4", "film": "HfW2", "fit": 1}, "method": "One abrupt interface between two stoichiometric slabs in vacuum, at 0 K, with the film strained to the substrate. Indices are on the axes of each space group's standard setting. Each crystal was relaxed beforehand in r²SCAN+rVV10 in VASP. The learned potential PET-MAD ranked its faces and endings, and with D3 chose the arrangement, and but for magnetic metals and some other magnets set the film's thinning and inner displacements and each slab's far face, which DFT holds as they are. r²SCAN+rVV10 in our DFT code (PAW, 480 eV, dipole correction) relaxed up to 6 Å on each side of the interface, and the same atoms of each slab alone, for up to three pairs of endings. The values are those of the pair with the highest work of separation less the cost of its two cuts, which is the potential's less what the bare slabs gain in DFT. Band edges are those of the unstrained bulk crystals in HSE06, plus any spin–orbit shift, lined up by the atoms' potentials in each slab's middle, and followed to the interface along any field there. The spin–orbit shifts of Cd₂GeAs₄ are from r²SCAN in VASP.", "check_against_measurements": {"summary": "The barriers were compared with published measurements on 249 pairs, whatever face was measured and with a pair's two barriers related by its measured gap, and were 0.45 eV off for electrons and 0.53 for holes (root mean square), with the largest misses on wide gaps. Their differences between two substrates under one metal beat predicting none, though for electrons only narrowly without the gaps of over 5 eV, but those between two metals on one substrate didn't: they were 0.44 eV off against 0.38, though 70% of those measured at 0.2 eV or more had the right sign. The works were compared with those of 62 pairs, mostly from liquid drops on ceramics or glass and then raised by 28% (the median by which the solid metals' calculated surface energies exceed their liquids' measured surface tensions), and were 0.76 J/m² too high on average, most of all on nitrides, SiC and diamond, and their differences were worse than predicting none (1.04 against 0.54 J/m²). The dipole is unchecked. Where two metals' barriers were calculated to differ by 0.65 eV or more, the measured difference was typically a third of that, so a ranking of metals is the calculation's, and may not hold in real contacts. The 25 electron barriers that were calculated at 0.6 eV or less, with 1.5 eV or more for holes, were 0.5 eV too low on average. About a fifth of the library was added after this comparison: most of its magnets, ordered alloys and semimetals, every crystal of over 24 atoms, and those with Pr, Nd or a noble gas. Eleven electron barriers with those metals, seven of them Cr's, were then 0.77 eV off, or 0.43 without Cr on BN, which was 2.2 eV too low. Three more were stopped unfinished.", "properties": {"electron barrier": {"bar": "missed, with an error in a change of substrate of 0.63 eV, against a bar of 0.40 and 1.31 for predicting no change", "least_change_taken_as_resolved": "0.65 eV"}, "hole barrier": {"bar": "missed, with an error in a change of substrate of 0.80 eV, against a bar of 0.40 and 1.71 for predicting no change", "least_change_taken_as_resolved": "0.8 eV"}}, "failed": {"a barrier's change between two metals on one substrate": "an error of 0.44 eV, against a bar of 0.40 and 0.38 for predicting no change", "work of separation": "an error in a change of 1.04 J/m², against a bar of 0.45 and 0.54 for predicting no change"}}, "known_limit": "Against measurements of liquid metals on crystals with a gap, this method's works of separation did worse than predicting no change. They are those of ideal, clean faces, and can be many times the measured ones, above all on diamond, SiC and nitrides.", "warnings": ["Only those faces of Cd₂GeAs₄ that have small cells were tried, so it may have one of lower energy.", "Nothing tests how far the two crystals would react in time, or whether this interface could be grown. Other faces, endings or oxygen contents can give very different values."], "caution": "Some of these results are doubtful; see the notes after them.", "substrate": {"formula": "Cd2GeAs4", "space_group": "Pnma", "lattice_lengths_A": [7.23, 7.416, 12.73], "face": "(001)", "cells_in_the_ending": 1, "outer_planes_before_relaxing": "As₂, Cd₂ at 0.6 Å, GeAs at 1.2 Å, As at 1.7 Å", "on_the_relaxed_bare_face": "each element's outermost atom lies at a depth of 0.0 Å for As, 1.2 Å for Cd and 1.3 Å for Ge", "hse06_gap_eV": 0.73, "r2scan_rvv10_gap_without_spin_orbit_coupling_eV": 0.57, "spin_orbit_coupling_included": true, "bare_ionisation_energy_eV": 4.81, "bare_electron_affinity_eV": 4.08}, "film": {"formula": "HfW2", "space_group": "Fd-3m", "lattice_lengths_A": [7.558, 7.558, 7.558], "face": "(100)", "cells_in_the_ending": 1, "outer_planes_before_relaxing": "W₂, Hf at 0.9 Å, W₂ at 1.9 Å, Hf at 2.8 Å", "on_the_relaxed_bare_face": "each element's outermost atom lies at a depth of 0.0 Å for W and 0.9 Å for Hf", "note": "The lattice lengths are the unstrained crystal's, and the bare levels the strained film's.", "bare_work_function_eV": 4.19}, "fit": "2 cells of HfW₂(100) on 1 of Cd₂GeAs₄(001), with [010] along [100], in 53.6 Å² and 98 atoms; the film is strained by −1.9% and −4.3% in the plane and +3.0% along its normal", "values": {"electron_barrier_eV": 0.46, "hole_barrier_eV": 0.27, "work_of_separation_J_per_m2": 3.37, "shortest_distance_across_A": 2.53, "interface_dipole_eV": -0.34}, "standard_errors": {"work_of_separation_J_per_m2": 0.07, "electron_barrier_eV": 0.02, "hole_barrier_eV": 0.02, "interface_dipole_eV": 0.04}, "definitions": {"electron_barrier_eV": "The substrate's conduction edge less the Fermi level.", "hole_barrier_eV": "The Fermi level less the substrate's valence edge.", "work_of_separation_J_per_m2": "The energy to part the interface into two relaxed slabs, with the film still strained.", "shortest_distance_across_A": "The shortest distance between an atom of the substrate and one of the film.", "interface_dipole_eV": "How far joining raises the film's levels against the substrate's, from where a common vacuum level puts them.", "standard_errors": "Rough allowances for tied endings, a field in a slab, charge in r²SCAN's bands or a semimetal's gap on the k-mesh. They aren't statistical, and leave out the method's own error."}, "search": ["the learned potential PET-MAD, with D3's dispersion, relaxed 32 placings of 2 pairs of endings, and has a work of separation of 3.26 J/m² for this one", "Cd₂GeAs₄ ends, before relaxing and in one cell of its face, in As₂, Cd₂ at 0.6 Å, GeAs at 1.2 Å, As at 1.7 Å", "HfW₂ ends, before relaxing and in one cell of its face, in W₂, Hf at 0.9 Å, W₂ at 1.9 Å, Hf at 2.8 Å"], "other_endings": ["in the same DFT with HfW₂ ending in Hf, W₂ at 0.9 Å, Hf at 1.9 Å, W₂ at 2.8 Å, which ranks 0.13 J/m² behind: electron barrier 0.42 eV, hole barrier 0.31 eV, dipole −0.43 eV and work of separation 3.23 J/m², with a bare work function of 4.07 eV for HfW₂ and W–As nearest across (its joined cell's furthest atom, of As, moved 1.83 Å; less sure, for a rearranged joined cell and the start of a reaction or of mixing)", "another pair of endings ties with the first, in this ranking or in the potential's alone, so its values could have come first"], "bonding": "shortest distance across 2.53 Å (W–As, the film's atom first); contacts within 1.17 times their covalent radii and 0.7 Å of both atoms' shortest: W–As 22.4 per nm² at 2.53–2.99 Å, W–Ge 3.7 per nm² at 2.63–2.76 Å, W–Cd 14.9 per nm² at 2.86–3.22 Å, Hf–As 5.6 per nm² at 2.93–3.05 Å, Hf–Cd 5.6 per nm² at 2.94–3.13 Å, Hf–Ge 1.9 per nm² at 3.24 Å", "structure": {"cell_A": [[7.23, 0.0, 0.0], [0.0, 7.416, 0.0], [0.0, 0.0, 50.4]], "symbols": "As As Cd Cd Ge As As As As Ge Cd Cd As As As As Cd Cd Ge As As As As Ge Cd Cd As As As As Cd Cd Ge As As As As Ge Cd Cd As As As As Cd Cd Ge As As As As Ge Cd Cd As As Hf W W Hf W W Hf W W Hf W W Hf W W Hf W W Hf W W Hf W W Hf W W Hf W W Hf W W Hf W W Hf W W Hf W W", "substrate_atoms": 56, "positions_from_the_learned_potential_A": [[0.28, 3.78, 6.61], [0.27, 7.35, 6.61], [2.63, 0.0, 7.74], [2.63, 3.7, 7.75], [6.76, 1.86, 7.92], [6.48, 5.56, 7.95], [4.38, 1.85, 8.49], [2.92, 5.56, 9.66], [0.81, 1.85, 10.03], [0.54, 5.56, 10.07], [4.31, 0.21, 10.69], [4.31, 3.51, 10.69], [6.9, 3.62, 11.26], [6.9, 0.08, 11.26], [3.29, 3.61, 13.14], [3.29, 0.1, 13.14], [0.67, 0.19, 13.71], [0.67, 3.52, 13.71], [4.19, 5.56, 14.32], [4.44, 1.85, 14.39], [6.56, 5.56, 14.86], [0.68, 1.85, 15.88], [2.79, 5.56, 16.35], [3.04, 1.85, 16.42], [6.56, 7.23, 17.02], [6.56, 3.9, 17.02], [3.94, 3.81, 17.6], [3.94, 7.32, 17.6], [0.33, 3.81, 19.51], [0.33, 7.32, 19.51], [2.95, 7.23, 20.08], [2.95, 3.9, 20.08], [6.65, 1.85, 20.68], [6.4, 5.56, 20.75], [4.29, 1.85, 21.22], [2.94, 5.56, 22.25], [0.83, 1.85, 22.72], [0.58, 5.56, 22.79], [4.28, 0.19, 23.39], [4.28, 3.52, 23.39], [6.91, 3.61, 23.96], [6.91, 0.1, 23.96], [3.37, 3.39, 25.93], [3.04, 7.33, 25.76], [0.33, 0.59, 26.54], [0.79, 3.6, 26.4], [4.29, 5.49, 26.82], [4.3, 1.46, 27.14], [6.67, 5.67, 27.16], [0.57, 2.23, 28.87], [3.36, 5.55, 29.09], [2.86, 1.34, 29.29], [7.19, 5.91, 29.62], [1.89, 4.04, 30.69], [4.56, 3.27, 29.55], [5.56, 0.31, 31.11], [0.17, 2.2, 43.79], [4.68, 1.27, 43.07], [6.51, 6.83, 43.07], [5.59, 4.05, 42.05], [6.49, 1.27, 41.12], [4.69, 6.83, 41.12], [3.78, 2.19, 40.14], [1.07, 1.27, 39.17], [6.49, 3.12, 39.17], [5.58, 0.34, 38.2], [2.87, 1.26, 37.23], [4.68, 3.12, 37.23], [0.17, 2.2, 36.26], [4.67, 1.28, 35.29], [6.5, 6.83, 35.31], [5.59, 4.05, 34.29], [6.5, 1.29, 33.37], [4.66, 6.84, 33.4], [3.8, 2.18, 32.33], [0.98, 1.12, 31.28], [6.45, 3.09, 31.23], [3.79, 5.91, 43.79], [1.06, 4.98, 43.07], [2.89, 3.12, 43.07], [1.97, 0.34, 42.05], [2.87, 4.98, 41.12], [1.07, 3.12, 41.12], [0.16, 5.9, 40.14], [4.68, 4.97, 39.17], [2.87, 6.83, 39.17], [1.97, 4.05, 38.2], [6.49, 4.97, 37.23], [1.07, 6.83, 37.23], [3.77, 5.9, 36.26], [1.08, 4.96, 35.27], [2.87, 3.12, 35.26], [1.97, 0.34, 34.29], [2.9, 4.98, 33.3], [1.07, 3.09, 33.27], [0.17, 5.92, 32.52], [4.78, 5.05, 31.38], [2.93, 6.94, 31.2]], "relaxed_positions_A": [[0.28, 3.78, 6.61], [0.27, 7.35, 6.61], [2.63, 0.0, 7.74], [2.63, 3.7, 7.75], [6.76, 1.86, 7.92], [6.48, 5.56, 7.95], [4.38, 1.85, 8.49], [2.92, 5.56, 9.66], [0.81, 1.85, 10.03], [0.54, 5.56, 10.07], [4.31, 0.21, 10.69], [4.31, 3.51, 10.69], [6.9, 3.62, 11.26], [6.9, 0.08, 11.26], [3.29, 3.61, 13.14], [3.29, 0.1, 13.14], [0.67, 0.19, 13.71], [0.67, 3.52, 13.71], [4.19, 5.56, 14.32], [4.44, 1.85, 14.39], [6.56, 5.56, 14.86], [0.68, 1.85, 15.88], [2.79, 5.56, 16.35], [3.04, 1.85, 16.42], [6.56, 7.23, 17.02], [6.56, 3.9, 17.02], [3.94, 3.81, 17.6], [3.94, 7.32, 17.6], [0.33, 3.81, 19.51], [0.33, 7.32, 19.51], [2.95, 7.23, 20.08], [2.95, 3.9, 20.08], [6.65, 1.85, 20.68], [6.4, 5.56, 20.75], [4.29, 1.85, 21.22], [2.94, 5.56, 22.25], [0.83, 1.85, 22.72], [0.58, 5.56, 22.79], [4.28, 0.19, 23.39], [4.28, 3.52, 23.39], [6.91, 3.61, 23.96], [6.91, 0.1, 23.96], [3.36, 3.36, 25.95], [3.04, 7.32, 25.78], [0.38, 0.57, 26.54], [0.76, 3.54, 26.44], [4.26, 5.47, 26.86], [4.33, 1.45, 27.15], [6.65, 5.65, 27.13], [0.63, 2.23, 28.98], [3.47, 5.6, 29.18], [2.94, 1.33, 29.36], [7.18, 5.84, 29.62], [1.91, 4.12, 30.77], [4.64, 3.22, 29.59], [5.65, 0.31, 31.1], [0.2, 2.24, 43.85], [4.71, 1.31, 43.13], [6.54, 6.87, 43.13], [5.62, 4.09, 42.1], [6.52, 1.31, 41.18], [4.72, 6.87, 41.17], [3.81, 2.23, 40.2], [1.1, 1.3, 39.23], [6.52, 3.16, 39.23], [5.62, 0.38, 38.25], [2.9, 1.3, 37.28], [4.71, 3.16, 37.28], [0.19, 2.24, 36.29], [4.71, 1.31, 35.32], [6.53, 6.86, 35.33], [5.62, 4.08, 34.33], [6.53, 1.34, 33.4], [4.68, 6.86, 33.43], [3.83, 2.22, 32.36], [1.04, 1.15, 31.35], [6.5, 3.17, 31.3], [3.82, 5.95, 43.85], [1.1, 5.02, 43.13], [2.92, 3.16, 43.13], [2.01, 0.38, 42.1], [2.9, 5.01, 41.18], [1.11, 3.16, 41.17], [0.19, 5.94, 40.2], [4.71, 5.01, 39.23], [2.9, 6.87, 39.23], [2.0, 4.09, 38.25], [6.52, 5.01, 37.28], [1.1, 6.87, 37.28], [3.8, 5.93, 36.29], [1.1, 5.0, 35.31], [2.9, 3.14, 35.31], [2.0, 0.38, 34.32], [2.94, 5.01, 33.37], [1.12, 3.11, 33.33], [0.21, 5.92, 32.56], [4.79, 5.04, 31.42], [2.93, 6.97, 31.3]], "largest_force_eV_per_A": 0.075}, "notes_on_the_results": {"warnings": ["The joined cell has rearranged, moving an atom of Cd in Cd₂GeAs₄ by 2.8 Å, and another search could end elsewhere.", "The crystals have begun to react or mix, and the values include that. These atoms have lost at least half of their shortest bonds to their own crystal, and are bonded to the other: 1 As of Cd₂GeAs₄ (from As to W).", "The comparison with measurements had no search of the whole zone, and took every spin–orbit shift from r²SCAN, so it doesn't test how the edges of Cd₂GeAs₄ are found here."]}, "run_times": ["structure search with the learned potential PET-MAD and D3 (98 atoms): 427 s on 16 vCPUs (AMD EPYC).", "r²SCAN+rVV10 potentials and edges of a bulk crystal in our DFT code (28 atoms): 20 s on 16 vCPUs (AMD EPYC).", "HSE06 band edges of a bulk crystal in our DFT code (28 atoms): 53 s on 60 vCPUs (AMD EPYC).", "r²SCAN+rVV10 relaxation of a slab in our DFT code, 5 runs (42 to 98 atoms): 29 to 443 s each on 16 vCPUs (AMD EPYC).", "r²SCAN+rVV10 single point of a slab in our DFT code, 5 runs (42 to 98 atoms): 48 to 422 s each on 16 vCPUs (AMD EPYC, Intel Xeon).", "HSE06 band edges of Cd₂GeAs₄, at listed points and over the zone, in our DFT code (28 atoms): 30 s on 16 vCPUs (AMD EPYC)."]}